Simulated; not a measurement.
{"formula": "La2AgGa3", "space_group": "P3m1", "property": "plasma frequency and Fermi velocity", "method": {"name": "r²SCAN", "program": "The DFT code and BoltzTraP2 26.3.1", "known_error": "In our tests on 28 metals, its plasma frequencies missed the measured ones by 13% in the median and were mostly too high, most of all in the magnets Fe and FeSn, at 1.7 and 2.6 times the measured."}, "notes": ["BoltzTraP2 interpolated the bands from 3203 irreducible k-points. The sums over the Fermi surface are at 300 K, without spin–orbit coupling. The plasma frequency is Drude's, unscreened. All electrons are taken to have one mean free path λ, which isn't calculated. Correlations that make electrons heavier are left out."], "values": {"plasma_frequency_eV": 1.59, "rms_fermi_velocity_1e5_m_per_s": 3.54, "resistivity_times_mean_free_path_1e-16_ohm_m2": 74.6, "lowest_plasma_frequency_eV": 1.22, "highest_plasma_frequency_eV": 1.75, "resistivity_times_mean_free_path_along_best_axis_1e-16_ohm_m2": 63.3, "resistivity_times_mean_free_path_along_worst_axis_1e-16_ohm_m2": 116}, "structure": {"cell": {"a": 4.59, "c": 7.908}, "sites": [["La", "1a", 0, 0, 0], ["La", "1a", 0, 0, 0.4789], ["Ag", "1b", "1/3", "2/3", 0.222], ["Ga", "1b", "1/3", "2/3", 0.78], ["Ga", "1c", "2/3", "1/3", 0.2659], ["Ga", "1c", "2/3", "1/3", 0.6939]], "relaxed_in": "r²SCAN", "starting_structure": "a guess, made by putting other elements into another crystal's structure, and relaxing or resizing it with learned potentials"}, "ground_state": {"method": "r²SCAN", "program": "dft", "energy_above_hull_meV_per_atom": 56, "magnetic_order": "none"}, "notes_on_the_results": {"notes": ["The plasma frequency is 1.75 eV in the ab plane and 1.22 along c, with a root mean square of 1.59. On their own k-mesh, these sums have 0.19 states per eV and atom at the Fermi level.", "The resistivity times λ is 63.3 × 10⁻¹⁶ Ω m² in the ab plane and 116 along c, with a harmonic mean of 74.6."]}, "run_times": {"this_property": ["r²SCAN single point with band energies, 2 runs (6 atoms, 375 k-points): 31 s (bands at 72 k-points) and 51 s (bands at 184 k-points) on 4 vCPUs (Intel Xeon).", "r²SCAN single point with band energies, 8 runs (6 atoms, 375 k-points): from 11 s (bands at 320 k-points) to 61 s (bands at 1,602 k-points) on 16 vCPUs (Intel Xeon), summing to 4.1 min.", "BoltzTraP2, band interpolation and Boltzmann transport, 4 runs (6 atoms, 5 bands): from 4 s (72 irreducible k-points) to 8 s (1,106 irreducible k-points) on 4 vCPUs (AMD EPYC), summing to 20 s.", "BoltzTraP2, band interpolation and Boltzmann transport (6 atoms, 5 bands, 3,203 irreducible k-points): 65 s on 32 vCPUs (AMD EPYC).", "Together these used 1.8 vCPU-hours."]}}